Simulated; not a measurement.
{"material": "amorphous Ge₃₁Sb₂₁Se₂₆.₄Te₂₁.₆", "family": "chalcogenide glasses", "design": {"Ge": 31, "As": 0, "Sb": 21, "Si": 0, "Ga": 0, "chalcogens": {"Se": 55, "Te": 45}}, "nominal_atomic_percent": {"Ge": 31, "Sb": 21, "Se": 26.4, "Te": 21.6}, "method": "One small cell of this glass, which a learned potential quenched from the melt. r²SCAN-D3 in the DFT code relaxed the atoms without spin, in a cell whose volume the potential had set, and HSE06 was run on the result. A gap lies between a cell's highest filled and lowest empty levels at Γ. The gap without tail states leaves about four orbitals per hundred atoms out of each band. The formation energy is from the elements' crystals, with no correction. The quench is many orders of magnitude faster than any real melt's, and the glass has no hydrogen or pores, so a deposited film may be denser or lighter. This composition may crystallise or unmix when it is really melted. In tests r²SCAN-D3 lowered the potential's resting cells by 20 to 75 meV/atom, so the potential's structures are approximate.", "check_against_measurements": "None of these values has been checked against measurements.", "atoms_in_the_cell": {"Ge": 24, "Sb": 16, "Se": 21, "Te": 17}, "shows_crystalline_order": false, "formation_energy_ev_per_atom": -0.042, "r2scan_gap_ev": 0.661, "r2scan_gap_without_tail_states_ev": 1.172, "hse06_gap_ev": 0.902, "hse06_gap_without_tail_states_ev": 1.473, "relaxation": {"converged": true, "steps": 8, "energy_change_ev": -1.762, "largest_force_left_ev_per_angstrom": 0.035}, "structure_from_the_learned_potential": {"cubic_cell_side_angstrom": 13.355, "positions_angstrom": {"Ge": [[6.659, 4.83, 10.306], [10.416, 9.053, 3.131], [8.326, 4.899, 4.794], [1.118, 1.557, 8.187], [10.313, 7.346, 12.418], [1.176, 10.592, 3.812], [11.496, 3.911, 2.558], [2.577, 8.527, 3.98], [12.758, 6.869, 9.821], [8.807, 1.665, 10.886], [1.553, 0.781, 11.603], [2.371, 1.407, 1.706], [12.264, 12.044, 9.173], [12.313, 8.463, 6.018], [10.217, 7.902, 7.202], [9.368, 9.156, 9.178], [8.339, 3.174, 1.632], [3.298, 7.928, 10.05], [0.256, 4.93, 1.712], [1.546, 6.359, 4.76], [0.528, 6.763, 13.33], [3.124, 4.226, 10.024], [5.659, 8.983, 10.2], [12.493, 0.005, 11.311]], "Sb": [[4.575, 2.113, 3.1], [10.623, 1.68, 1.237], [5.777, 3.067, 0.647], [2.371, 12.642, 5.046], [6.432, 12.571, 9.339], [5.991, 9.716, 1.609], [1.082, 5.074, 7.117], [9.158, 11.233, 12.672], [5.295, 2.915, 7.265], [7.785, 4.376, 7.714], [4.833, 5.682, 1.627], [0.997, 10.752, 1.099], [1.371, 10.809, 8.651], [7.021, 0.63, 6.828], [10.266, 1.073, 4.075], [5.758, 7.47, 6.42]], "Se": [[5.026, 2.652, 9.981], [1.839, 9.702, 10.936], [2.097, 4.629, 3.188], [11.704, 12.151, 13.21], [11.237, 2.043, 11.319], [5.775, 10.313, 8.204], [12.585, 6.822, 4.263], [8.464, 4.034, 11.679], [12.069, 5.584, 11.935], [11.324, 8.884, 10.612], [11.418, 3.275, 4.855], [8.99, 2.07, 7.787], [12.39, 0.563, 7.624], [1.919, 2.696, 6.275], [9.513, 5.291, 2.244], [7.706, 7.686, 10.219], [4.71, 9.234, 4.793], [0.953, 8.367, 7.297], [3.457, 5.623, 8.063], [7.912, 2.25, 3.916], [0.853, 3.281, 9.885]], "Te": [[8.43, 7.873, 5.268], [9.311, 11.806, 9.38], [1.226, 3.045, 0.043], [11.996, 10.77, 4.736], [3.016, 12.745, 0.075], [7.849, 0.358, 13.191], [12.016, 8.612, 0.835], [3.337, 6.015, 11.941], [10.867, 5.619, 8.215], [2.862, 8.537, 1.303], [8.664, 10.969, 2.226], [5.932, 10.682, 12.219], [0.518, 0.548, 3.314], [2.957, 13.326, 9.257], [4.775, 12.678, 3.552], [7.034, 7.237, 0.835], [5.583, 5.216, 4.521]]}}, "structure_relaxed_by_dft": {"cubic_cell_side_angstrom": 13.355, "positions_angstrom": {"Ge": [[6.667, 4.832, 10.251], [10.383, 8.828, 3.17], [8.353, 4.827, 4.888], [1.202, 1.553, 8.015], [10.374, 7.556, 12.557], [1.118, 10.653, 3.612], [11.402, 3.903, 2.506], [2.485, 8.572, 3.96], [12.633, 6.612, 9.92], [8.9, 1.597, 10.705], [1.556, 0.928, 11.419], [2.218, 1.493, 1.579], [12.499, 11.7, 8.853], [12.283, 8.378, 6.09], [10.141, 7.93, 7.263], [9.523, 9.191, 9.306], [8.319, 3.178, 1.715], [3.381, 7.985, 9.999], [0.15, 4.967, 1.634], [1.574, 6.364, 4.766], [0.402, 6.775, 13.258], [3.176, 4.266, 10.017], [5.654, 9.08, 10.544], [12.613, 13.217, 10.904]], "Sb": [[4.316, 2.175, 3.139], [10.499, 1.54, 1.374], [5.763, 3.177, 0.748], [2.116, 12.706, 5.025], [6.655, 12.644, 9.6], [6.096, 9.67, 1.619], [1.182, 5.104, 7.106], [9.432, 11.241, 12.673], [5.206, 2.554, 7.373], [7.595, 4.174, 7.66], [4.944, 5.773, 1.749], [1.043, 10.743, 0.852], [1.757, 10.821, 8.574], [7.119, 0.419, 6.989], [10.141, 1.301, 4.375], [5.67, 7.529, 6.44]], "Se": [[5.062, 2.701, 10.09], [1.96, 9.773, 10.968], [1.972, 4.653, 3.142], [11.935, 12.113, 12.961], [11.329, 1.914, 10.954], [5.559, 10.514, 8.579], [12.538, 6.679, 4.424], [8.495, 3.93, 11.535], [11.787, 5.535, 12.113], [11.536, 8.861, 10.642], [11.318, 3.554, 4.918], [9.116, 2.008, 7.666], [12.657, 0.295, 7.367], [1.745, 2.713, 6.023], [9.444, 5.315, 2.113], [7.801, 7.863, 10.274], [4.588, 9.327, 4.888], [0.8, 8.224, 7.439], [3.614, 5.439, 7.981], [7.715, 2.384, 4.054], [0.961, 3.317, 9.799]], "Te": [[8.272, 8.06, 5.417], [9.429, 11.827, 9.411], [0.984, 3.069, 13.294], [11.975, 10.615, 4.628], [3.017, 12.927, 13.33], [8.098, 0.282, 13.197], [12.125, 8.692, 1.062], [3.32, 6.013, 11.93], [10.671, 5.628, 8.298], [2.914, 8.58, 1.304], [8.804, 10.85, 2.258], [6.032, 10.919, 12.425], [0.357, 0.649, 3.205], [2.991, 13.334, 9.278], [4.599, 12.751, 3.629], [7.058, 7.218, 0.64], [5.509, 5.234, 4.678]]}}, "run_times": ["a learned potential's quench at 0.5 K/ps in LAMMPS, 4 melts to a run, 4 runs (400 to 401 atoms): 6,470 to 7,180 s each on 4 vCPUs (AMD EPYC).", "a learned potential's quench of 6 small cells in LAMMPS (78 atoms): 269 s on 4 vCPUs (AMD EPYC).", "r²SCAN-D3 relaxation, 6 runs (77 to 84 atoms): 132 to 286 s each on 16 vCPUs (AMD EPYC, Intel Xeon).", "r²SCAN-D3 single point, 6 runs (77 to 84 atoms): 11 to 26 s each on 16 vCPUs (AMD EPYC, Intel Xeon).", "HSE06 single point, 6 runs (77 to 84 atoms): 30 to 105 s each on 16 vCPUs (AMD EPYC, Intel Xeon)."]}